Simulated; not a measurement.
{"formula": "Ra2HOAt", "space_group": "C2/m", "property": "relaxed structure and formation energy", "method": {"name": "r²SCAN+rVV10", "program": "our DFT code", "known_error": "On compounds with a large volume per atom in our tests, it missed measured formation enthalpies by 0.06 eV per atom and volumes by 1.7% on average."}, "notes": ["A learned potential took the relaxation's first steps, and DFT finished it. No distortion of lower symmetry was looked for, except any that an order of spins or orbitals brings, so the crystal may be unstable against one.", "The values with spin–orbit coupling rest on a further run, with no atom moved. All the others leave it out. In our tests on six compounds, our DFT code and VASP differed by 0.01 eV per atom on average in the coupling's effect on the formation energy.", "The hull is built from a list of measured and predicted phases of these elements, in the same method. Most of those were relaxed by a learned potential and then loosely by DFT, which in a few left the potential's cell as it was.", "The formation energy leaves out zero-point energy, which matters with so much hydrogen.", "A label such as Ra1 counts that element's sites, in the structure's order.", "Our list of phases has no other structure of this formula, so none was compared.", "Nearly all the compounds of At and Ra from which the hull is built are copies of like elements' compounds, so a missing competing phase is likelier than usual.", "Spin–orbit coupling, left out unless a result names it, is strong in At. In our r²SCAN tests it raised four astatides' formation energies by 0.2 eV per At atom, lowered KAtF₄'s by as much, and narrowed the astatides' gaps by up to 0.9 eV.", "The gap in r²SCAN+rVV10 is typically 20 to 30% too narrow, by our tests."], "values": {"formation_energy_eV_per_atom": -1.814, "energy_above_hull_meV_per_atom": 0, "band_gap_eV": 3.01, "gap_is_direct": false, "least_direct_gap_eV": 3.2, "density_g_per_cm3": 7.16, "volume_Å3_per_atom": 31.51, "magnetic_order": "none", "formation_energy_with_spin_orbit_eV_per_atom": -1.775, "band_gap_with_spin_orbit_eV": 2.91, "least_direct_gap_with_spin_orbit_eV": 2.91, "dimensions_of_bonding": 3, "is_polar": false, "nearest_neighbours_Å": {"Ra–O": 2.6, "Ra–H": 2.65, "Ra–At": 3.84}, "neighbours": {"Ra1": "2 O at 2.63 Å (O–Ra–O 117°), 1 H at 2.69 Å and 5 At (2 at 3.92, 1 at 4.00 and 2 at 4.08 Å) [RaO₂HAt₅ square antiprism]", "Ra2": "2 O at 2.60 and 2.64 Å (O–Ra–O 83°), 3 H (2 at 2.65 and 1 at 2.87 Å) and 2 At at 3.84 Å", "O": "4 Ra (1 at 2.60, 2 at 2.63 and 1 at 2.64 Å)", "H": "4 Ra (2 at 2.65, 1 at 2.69 and 1 at 2.87 Å)", "At": "7 Ra at 3.84 to 4.08 Å"}, "shortest_distances_of_other_pairs_Å": {"Ra–Ra": 3.92}, "lowest_mixture_of_other_formulas": [{"formula": "Ra2H3At", "space_group": "P-3m1", "share_of_atoms": 0.4, "formation_energy_eV_per_atom": -0.923, "structure_is_by_analogy": true}, {"formula": "Ra2OAt2", "space_group": "Ibam", "share_of_atoms": 0.333, "formation_energy_eV_per_atom": -2.235, "structure_is_by_analogy": true}, {"formula": "RaO", "space_group": "P6_3/mmc", "share_of_atoms": 0.267, "formation_energy_eV_per_atom": -2.607, "structure_is_by_analogy": true}], "energy_above_that_mixture_meV_per_atom": -4}, "structure": {"cell": {"a": 14.638, "b": 4.487, "c": 10.971, "beta": 119}, "sites": [["Ra", "4i", 0.0395, 0, 0.3044], ["Ra", "4i", 0.3508, 0, 0.9445], ["O", "4i", 0.4667, 0, 0.825], ["H", "4i", 0.1488, 0, 0.9265], ["At", "4i", 0.3307, 0, 0.3615]], "relaxed_in": "r²SCAN+rVV10", "before_relaxation": {"source": "a guess, made by putting other elements into another crystal's structure, with its cell estimated from like compounds, by learned potentials and a fit to DFT's volumes", "space_group": "C2/m", "cell": {"a": 14.831, "b": 4.58, "c": 11.365, "beta": 119.48}, "sites": [["Ra", "4i", 0.0357, 0, 0.2955], ["Ra", "4i", 0.3501, 0, 0.9399], ["O", "4i", 0.4731, 0, 0.8334], ["H", "4i", 0.149, 0, 0.9335], ["At", "4i", 0.3342, 0, 0.3649]]}}, "notes_on_the_results": {"notes": ["Through its 2 O and 1 H, Ra1 shares edges with 2 Ra, and corners with 5 Ra (Ra–O/H–Ra 114 to 128°). Through its 2 O and 3 H, Ra2 shares edges with 5 Ra, and corners with 5 Ra (Ra–O/H–Ra 114 to 128°). That count leaves out At.", "The formation energy is relative to bcc Ra, O₂ molecules, H₂ molecules and solid At₂ (a calculated form, as the solid has never been made).", "The relaxed crystal is itself among the listed phases, one built by analogy with a form of Ba₂OHI.", "Astatine and radium have no stable isotopes, so this crystal is radioactive.", "No moments survive from a start with parallel spins.", "The band gap is indirect, from the zone-boundary point k = (0.5, 0.5, −0.5) to the zone-boundary point k = (0, 0, 0.5). The least direct gap lies at the zone-boundary point k = (0, 0, 0.5). Here k is in the reciprocal axes of the conventional cell."]}, "run_times": {"relaxation_and_ground_state": ["The learned potential PET-MAD, first guess at the structure, which DFT may not use (10 atoms): 13 s on 4 vCPUs (AMD EPYC).", "Our DFT code, r²SCAN+rVV10 single point, 3 runs (10 atoms): from 45 s (20 k-points) to 1.9 min (30 k-points, spin-polarised) on 4 vCPUs (Intel Xeon), summing to 4.0 min.", "Our DFT code, r²SCAN+rVV10 relaxation (10 atoms, 30 k-points, 17 steps): 73 s on 16 vCPUs (AMD EPYC).", "Our DFT code, r²SCAN+rVV10 single point with band energies, 2 runs (10 atoms, 30 k-points): 23 s (bands at 91 k-points) and 25 s (bands at 39 k-points) on 16 vCPUs (Intel Xeon).", "Our DFT code, r²SCAN+rVV10+SOC single point with band energies (10 atoms, 20 k-points, bands at 9 k-points): 58 s on 16 vCPUs (Intel Xeon).", "Together these used 64 vCPU-minutes."]}}